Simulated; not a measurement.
{"series": "OH replaced by X (6.0 per nm², or 3 for each (1×1) cell of the unreconstructed face), on β-Si₃N₄(0001) with 6.0 OH and 6.0 NH per nm²", "what_changes": "the halogen X", "about": "These values are gathered from the members' own records, and the series may have further members that aren't given here. A pair of members is compared in the methods that have both. The methods disagree on it if two put it in opposite orders, each by more than any stated margin, and it's otherwise too close to tell if one is within that margin. Signs are counted likewise. A percentage is null where the mean size is within the margin. Agreement between methods doesn't show that they're right.", "quantities": [{"quantity": "the mean energy of OH(surface) + HX(g) → X(surface) + H₂O(g), in eV", "methods_and_checks": ["r²SCAN+rVV10, on the lowest structures that a search on learned potentials and DFT's relaxations found. A mean or a change counts from the starting surface. RPBE, rev-vdW-DF2 and HSE06 are single points on the r²SCAN+rVV10 structures and lattice, and of those only rev-vdW-DF2 has dispersion. The cell keeps the untreated lattice, so a modified layer can be strained. Energies have no zero-point, thermal or spin–orbit terms, and none is a barrier. These values haven't been checked against measurements. "], "members": [{"member": "F", "note": "The added atoms lie on the surface, and break none of its back bonds. Its own record lists a doubt.", "r²SCAN+rVV10": -0.39, "RPBE": -0.46, "rev-vdW-DF2": -0.34, "HSE06": -0.41}, {"member": "Cl", "note": "The added atoms lie on the surface, and break none of its back bonds. Its own record lists a doubt.", "r²SCAN+rVV10": 0.26, "RPBE": 0.25, "rev-vdW-DF2": 0.23, "HSE06": 0.27}, {"member": "Br", "note": "The added atoms lie on the surface, and break none of its back bonds. Its own record lists a doubt.", "r²SCAN+rVV10": 0.33, "RPBE": 0.37, "rev-vdW-DF2": 0.3, "HSE06": 0.37}], "agreement": {"margin": 0.03, "all methods": {"on_each_member's_sign": {"agree": 3, "disagree": 0}, "on_each_pair's_order": {"agree": 3, "disagree": 0}}, "RPBE against r²SCAN+rVV10": {"on_each_member's_sign": {"agree": 3, "disagree": 0}, "on_each_pair's_order": {"agree": 3, "disagree": 0}, "mean_difference": -0.0133, "mean_absolute_difference_as_percent_of_the_mean_size": 12.2, "mean_absolute_difference_in_changes_between_members_as_percent_of_their_mean_size": 15.3}, "rev-vdW-DF2 against r²SCAN+rVV10": {"on_each_member's_sign": {"agree": 3, "disagree": 0}, "on_each_pair's_order": {"agree": 3, "disagree": 0}, "mean_difference": -0.00333, "mean_absolute_difference_as_percent_of_the_mean_size": 11.2, "mean_absolute_difference_in_changes_between_members_as_percent_of_their_mean_size": 11.1}, "HSE06 against r²SCAN+rVV10": {"on_each_member's_sign": {"agree": 3, "disagree": 0}, "on_each_pair's_order": {"agree": 3, "disagree": 0}, "mean_difference": 0.01, "mean_absolute_difference_as_percent_of_the_mean_size": 7.1, "mean_absolute_difference_in_changes_between_members_as_percent_of_their_mean_size": 8.3}}}, {"quantity": "the rise of the vacuum level over the slab's inside, in eV", "methods_and_checks": ["r²SCAN+rVV10, on the lowest structures that a search on learned potentials and DFT's relaxations found. A mean or a change counts from the starting surface. RPBE, rev-vdW-DF2 and HSE06 are single points on the r²SCAN+rVV10 structures and lattice, and of those only rev-vdW-DF2 has dispersion. The cell keeps the untreated lattice, so a modified layer can be strained. Energies have no zero-point, thermal or spin–orbit terms, and none is a barrier. These values haven't been checked against measurements. "], "members": [{"member": "F", "note": "Its own record lists a doubt.", "r²SCAN+rVV10": -0.33, "RPBE": -0.31, "rev-vdW-DF2": -0.34, "HSE06": -0.31}, {"member": "Cl", "note": "Its own record lists a doubt.", "r²SCAN+rVV10": -0.11, "RPBE": -0.08, "rev-vdW-DF2": -0.15, "HSE06": -0.13}, {"member": "Br", "note": "Its own record lists a doubt.", "r²SCAN+rVV10": -0.13, "RPBE": -0.13, "rev-vdW-DF2": -0.2, "HSE06": -0.16}], "agreement": {"margin": 0.03, "all methods": {"on_each_member's_sign": {"agree": 3, "disagree": 0}, "on_each_pair's_order": {"agree": 2, "disagree": 0, "too_close_to_tell": 1}}, "RPBE against r²SCAN+rVV10": {"on_each_member's_sign": {"agree": 3, "disagree": 0}, "on_each_pair's_order": {"agree": 2, "disagree": 0, "too_close_to_tell": 1}, "mean_difference": 0.0167, "mean_absolute_difference_as_percent_of_the_mean_size": 8.8, "mean_absolute_difference_in_changes_between_members_as_percent_of_their_mean_size": 13.6}, "rev-vdW-DF2 against r²SCAN+rVV10": {"on_each_member's_sign": {"agree": 3, "disagree": 0}, "on_each_pair's_order": {"agree": 2, "disagree": 0, "too_close_to_tell": 1}, "mean_difference": -0.04, "mean_absolute_difference_as_percent_of_the_mean_size": 21.1, "mean_absolute_difference_in_changes_between_members_as_percent_of_their_mean_size": 27.3}, "HSE06 against r²SCAN+rVV10": {"on_each_member's_sign": {"agree": 3, "disagree": 0}, "on_each_pair's_order": {"agree": 2, "disagree": 0, "too_close_to_tell": 1}, "mean_difference": -0.01, "mean_absolute_difference_as_percent_of_the_mean_size": 12.3, "mean_absolute_difference_in_changes_between_members_as_percent_of_their_mean_size": 22.7}}}, {"quantity": "the energy to take off SiX₄(g), in eV", "methods_and_checks": ["r²SCAN+rVV10. Each value is one local removal from the lowest structure that a search found, with ligands from within 5 Å. What stays behind was only relaxed, so a value is an upper bound, and can jump by several eV between members with the atom that was within reach and how well its hole heals. All the methods share those structures, so their agreement doesn't make such a jump a trend in etching. None has been checked against a measurement. RPBE, rev-vdW-DF2 and HSE06 are single points on the r²SCAN+rVV10 structures and lattice, and of those only rev-vdW-DF2 has dispersion. The cell keeps the untreated lattice, so a modified layer can be strained. Energies have no zero-point, thermal or spin–orbit terms, and none is a barrier."], "members": [{"member": "F", "note": "Bonds cut: 3 Si–N and 3 Si–F. It had 1 of its 4 ligands, and took 3 from other atoms. Its own record lists a doubt.", "r²SCAN+rVV10": 8.9, "RPBE": 6.67, "rev-vdW-DF2": 8.1, "HSE06": 8.25}, {"member": "Cl", "note": "Bonds cut: 3 Si–N and 3 Si–Cl. It had 1 of its 4 ligands, and took 3 from other atoms. Its own record lists a doubt.", "r²SCAN+rVV10": 8.41, "RPBE": 5.52, "rev-vdW-DF2": 7.71, "HSE06": 7.38}, {"member": "Br", "note": "Bonds cut: 3 Si–N and 3 Si–Br. It had 1 of its 4 ligands, and took 3 from other atoms. Its own record lists a doubt.", "r²SCAN+rVV10": 8.33, "RPBE": 5.08, "rev-vdW-DF2": 7.6, "HSE06": 7.08}], "agreement": {"margin": 0.03, "all methods": {"on_each_member's_sign": {"agree": 3, "disagree": 0}, "on_each_pair's_order": {"agree": 3, "disagree": 0}}, "RPBE against r²SCAN+rVV10": {"on_each_member's_sign": {"agree": 3, "disagree": 0}, "on_each_pair's_order": {"agree": 3, "disagree": 0}, "mean_difference": -2.79, "mean_absolute_difference_as_percent_of_the_mean_size": 32.6, "mean_absolute_difference_in_changes_between_members_as_percent_of_their_mean_size": 178.9}, "rev-vdW-DF2 against r²SCAN+rVV10": {"on_each_member's_sign": {"agree": 3, "disagree": 0}, "on_each_pair's_order": {"agree": 3, "disagree": 0}, "mean_difference": -0.743, "mean_absolute_difference_as_percent_of_the_mean_size": 8.7, "mean_absolute_difference_in_changes_between_members_as_percent_of_their_mean_size": 17.5}, "HSE06 against r²SCAN+rVV10": {"on_each_member's_sign": {"agree": 3, "disagree": 0}, "on_each_pair's_order": {"agree": 3, "disagree": 0}, "mean_difference": -0.977, "mean_absolute_difference_as_percent_of_the_mean_size": 11.4, "mean_absolute_difference_in_changes_between_members_as_percent_of_their_mean_size": 105.3}}}]}